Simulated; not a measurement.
{"material": "Cmc2₁ Cs₂Se₃(010) on P4mm PbTiO₃(100)", "family": "junctions of semiconductors and insulators", "design": {"substrate": "PbTiO3", "film": "Cs2Se3", "fit": 1}, "method": "One abrupt interface between two stoichiometric slabs in vacuum, at 0 K, with the film strained to the substrate. Each crystal was relaxed beforehand in r²SCAN+rVV10 in VASP. The learned potential PET-MAD ranked its faces and endings, and with D3 chose the arrangement, and but for a ferromagnet set the film's thinning and inner displacements and each slab's far face, which DFT holds as they are. r²SCAN+rVV10 in our DFT code (PAW, 480 eV, dipole correction) relaxed up to 6 Å on each side of the interface, and the same atoms of each slab alone, for up to three pairs of endings. The values are those of the pair with the highest work of separation less what its two cuts cost in the potential. Band edges are those of the unstrained bulk crystals in HSE06, plus any spin–orbit shift from r²SCAN in VASP, lined up by the atoms' potentials in each slab's middle, and followed to the interface along any field there.", "check_against_measurements": {"summary": "The valence offsets were compared with published measurements on 103 pairs, whatever face was measured, and the conduction offsets on 40, many of them derived from measured gaps. They were 0.91 and 0.93 eV off (root mean square). Half of the valence offsets were within 0.38 eV, but 19 missed by over 1 eV, and the worst by 3.9 eV. Sorted afterwards, those with a face that is said to be made neutral by a partly filled plane, or with a warning of a field, did no better than predicting no change, and those with a gap of over 6 eV were about 1.2 eV off. The work and the dipole are unchecked. About a fifth of the library was added after this comparison: most of its magnets, ordered alloys and semimetals, every crystal of over 24 atoms, and those with Pr, Nd or a noble gas.", "properties": {"valence offset": {"bar": "missed, with a mean error in a change of 0.92 eV, against a bar of 0.35 and 1.76 for predicting no change", "least_change_taken_as_resolved": "0.95 eV"}, "conduction offset": {"bar": "missed, with a mean error in a change of 0.70 eV, against a bar of 0.35 and 1.42 for predicting no change", "least_change_taken_as_resolved": "0.95 eV"}}}, "known_limit": "Where a line on other endings gives only their values, their warnings weren't printed. Such an ending may have a field, charge in its bands, next to no gap or rearranged atoms, as about half of those in a test of junctions did.", "warnings": ["Nothing tests whether the two crystals would react, or whether this interface could be grown. Other faces, endings or oxygen contents can give very different values."], "substrate": {"formula": "PbTiO3", "space_group": "P4mm", "lattice_lengths_A": [3.895, 3.895, 4.133], "face": "(100)", "cells_in_the_ending": 1, "outer_planes_before_relaxing": "TiO₂, PbO at 1.9 Å", "hse06_gap_eV": 2.86, "spin_orbit_coupling_included": true, "bare_ionisation_energy_eV": 6.21, "bare_electron_affinity_eV": 3.35}, "film": {"formula": "Cs2Se3", "space_group": "Cmc2_1", "lattice_lengths_A": [7.955, 11.486, 8.168], "face": "(010)", "cells_in_the_ending": 1, "outer_planes_before_relaxing": "Cs₂, Se₂ at 1.1 Å, Se at 1.6 Å, Se at 2.4 Å", "hse06_gap_eV": 1.64, "spin_orbit_coupling_included": true, "bare_ionisation_energy_eV": 3.48, "bare_electron_affinity_eV": 1.84}, "fit": "1 cell of Cs₂Se₃(010) on 4 of PbTiO₃(100), with [100] along [010], in 64.4 Å² and 140 atoms; the film is strained by +1.2% and −2.1% in the plane and +0.8% along its normal", "values": {"valence_offset_eV": 0.78, "conduction_offset_eV": -0.44, "work_of_separation_J_per_m2": 0.68, "shortest_distance_across_A": 2.79, "interface_dipole_eV": -1.95, "alignment": "straddling (type I), with the lower conduction edge in Cs₂Se₃ and the higher valence edge in Cs₂Se₃"}, "standard_errors": {}, "definitions": {"valence_offset_eV": "The film's valence edge less the substrate's.", "conduction_offset_eV": "The film's conduction edge less the substrate's.", "work_of_separation_J_per_m2": "The energy to part the interface into two relaxed slabs, with the film still strained.", "shortest_distance_across_A": "The shortest distance between an atom of the substrate and one of the film.", "interface_dipole_eV": "How far joining raises the film's levels against the substrate's, from where a common vacuum level puts them."}, "search": ["the learned potential PET-MAD, with D3's dispersion, relaxed 32 placings of 2 pairs of endings, and has a work of separation of 0.69 J/m² for this one", "PbTiO₃ ends, before relaxing and in one cell of its face, in TiO₂, PbO at 1.9 Å", "Cs₂Se₃ ends, before relaxing and in one cell of its face, in Cs₂, Se₂ at 1.1 Å, Se at 1.6 Å, Se at 2.4 Å"], "other_endings": ["in the same DFT with PbTiO₃ ending in PbO, TiO₂ at 1.9 Å, which ranks 0.27 J/m² behind: valence offset +0.38 eV, conduction offset −0.84 eV, dipole −1.31 eV and work of separation 0.42 J/m²"], "bonding": "shortest distance across 2.79 Å (Se–Ti, the film's atom first); contacts within 1.17 times their covalent radii and 0.7 Å of both atoms' shortest: Se–Ti 3.1 per nm² at 2.79 Å, Cs–O 9.3 per nm² at 2.88–3.19 Å, Cs–Ti 3.1 per nm² at 3.60 Å", "structure": {"cell_A": [[7.791, 0.0, 0.0], [0.0, 8.266, 0.0], [0.0, 0.0, 56.0]], "symbols": "Pb O Ti O O Pb O Ti O O Pb O Ti O O Pb O Ti O O Pb O Ti O O Pb O Ti O O Pb O Ti O O Pb O Ti O O Pb O Ti O O Pb O Ti O O Pb O Ti O O Pb O Ti O O Pb O Ti O O Pb O Ti O O Pb O Ti O O Pb O Ti O O Pb O Ti O O Pb O Ti O O Pb O Ti O O Pb O Ti O O Cs Cs Se Se Se Se Se Se Cs Cs Cs Cs Se Se Se Se Se Se Cs Cs Cs Cs Se Se Se Se Se Se Cs Cs Cs Cs Se Se Se Se Se Se Cs Cs", "substrate_atoms": 100, "positions_from_the_learned_potential_A": [[0.01, 8.09, 7.53], [1.95, 2.58, 7.51], [1.95, 2.21, 9.36], [1.94, 0.44, 9.38], [7.79, 2.58, 9.39], [0.01, 8.25, 11.39], [1.94, 2.56, 11.37], [1.95, 2.23, 13.3], [1.95, 0.44, 13.3], [0.0, 2.54, 13.3], [0.0, 0.02, 15.25], [1.95, 2.54, 15.25], [1.95, 2.23, 17.2], [1.95, 0.44, 17.2], [0.0, 2.54, 17.2], [0.0, 0.02, 19.14], [1.95, 2.54, 19.14], [1.94, 2.31, 21.13], [1.94, 0.51, 21.11], [0.0, 2.54, 21.11], [7.79, 0.16, 22.88], [1.94, 2.42, 23.16], [1.94, 2.06, 25.08], [1.91, 0.31, 25.11], [0.01, 2.44, 25.16], [0.01, 3.96, 7.53], [1.95, 6.71, 7.51], [1.95, 6.35, 9.36], [1.94, 4.57, 9.38], [7.79, 6.71, 9.39], [0.01, 4.12, 11.39], [1.94, 6.69, 11.37], [1.95, 6.36, 13.3], [1.95, 4.58, 13.3], [0.0, 6.68, 13.3], [0.0, 4.15, 15.25], [1.95, 6.68, 15.25], [1.95, 6.36, 17.2], [1.95, 4.58, 17.2], [0.0, 6.68, 17.2], [0.0, 4.15, 19.14], [1.95, 6.68, 19.14], [1.95, 6.3, 21.02], [1.95, 4.55, 21.07], [0.0, 6.69, 21.06], [7.79, 4.16, 23.52], [1.97, 6.72, 22.93], [1.96, 6.51, 24.71], [1.99, 4.73, 24.98], [0.0, 6.63, 24.89], [3.9, 8.09, 7.53], [5.84, 2.58, 7.51], [5.85, 2.21, 9.36], [5.84, 0.44, 9.38], [3.89, 2.58, 9.39], [3.9, 8.25, 11.39], [5.84, 2.56, 11.37], [5.84, 2.23, 13.3], [5.84, 0.44, 13.3], [3.9, 2.54, 13.3], [3.9, 0.02, 15.25], [5.84, 2.54, 15.25], [5.84, 2.23, 17.2], [5.84, 0.44, 17.2], [3.9, 2.54, 17.2], [3.9, 0.02, 19.14], [5.84, 2.54, 19.14], [5.85, 2.31, 21.14], [5.84, 0.51, 21.11], [3.9, 2.54, 21.13], [3.9, 0.17, 22.88], [5.86, 2.42, 23.16], [5.83, 2.06, 25.08], [5.88, 0.31, 25.11], [3.9, 2.41, 25.08], [3.9, 3.96, 7.53], [5.84, 6.71, 7.51], [5.85, 6.35, 9.36], [5.84, 4.57, 9.38], [3.89, 6.71, 9.39], [3.9, 4.12, 11.39], [5.84, 6.69, 11.37], [5.84, 6.36, 13.3], [5.84, 4.58, 13.3], [3.9, 6.68, 13.3], [3.9, 4.15, 15.25], [5.84, 6.68, 15.25], [5.84, 6.36, 17.2], [5.84, 4.58, 17.2], [3.9, 6.68, 17.2], [3.9, 4.15, 19.14], [5.84, 6.68, 19.14], [5.84, 6.3, 21.02], [5.84, 4.55, 21.07], [3.9, 6.69, 21.04], [3.89, 4.12, 23.41], [5.82, 6.73, 22.93], [5.82, 6.51, 24.71], [5.81, 4.73, 24.98], [3.9, 6.7, 24.93], [0.01, 3.71, 48.49], [3.91, 1.03, 48.43], [2.02, 6.43, 47.59], [5.79, 6.43, 47.58], [3.91, 5.05, 47.16], [0.0, 0.88, 46.21], [1.9, 2.26, 45.72], [5.9, 2.26, 45.72], [0.02, 5.38, 44.8], [3.91, 7.62, 44.63], [3.91, 3.52, 42.84], [0.01, 1.24, 42.63], [5.94, 6.39, 41.82], [1.88, 6.4, 41.82], [0.02, 5.01, 41.29], [3.91, 0.87, 40.39], [5.77, 2.26, 39.87], [2.04, 2.25, 39.86], [3.91, 5.37, 39.05], [0.01, 7.65, 38.83], [0.01, 3.52, 37.05], [3.91, 1.24, 36.84], [2.04, 6.39, 36.03], [5.77, 6.4, 36.02], [3.91, 5.01, 35.5], [0.02, 0.87, 34.6], [1.88, 2.26, 34.08], [5.94, 2.25, 34.07], [0.01, 5.37, 33.26], [3.91, 7.65, 33.04], [3.93, 3.43, 31.16], [0.03, 1.34, 30.96], [5.9, 6.39, 30.34], [1.9, 6.37, 30.34], [7.79, 5.07, 29.76], [3.9, 1.08, 28.38], [5.82, 2.37, 27.84], [1.98, 2.38, 27.83], [3.9, 5.26, 27.51], [0.0, 7.81, 27.54]], "relaxed_positions_A": [[0.01, 8.09, 7.53], [1.95, 2.58, 7.51], [1.95, 2.21, 9.36], [1.94, 0.44, 9.38], [7.79, 2.58, 9.39], [0.01, 8.25, 11.39], [1.94, 2.56, 11.37], [1.95, 2.23, 13.3], [1.95, 0.44, 13.3], [0.0, 2.54, 13.3], [0.0, 0.02, 15.25], [1.95, 2.54, 15.25], [1.95, 2.23, 17.2], [1.95, 0.44, 17.2], [0.0, 2.54, 17.2], [0.0, 0.02, 19.14], [1.95, 2.54, 19.14], [1.94, 2.3, 21.12], [1.95, 0.5, 21.11], [0.0, 2.53, 21.1], [7.79, 0.15, 22.93], [1.94, 2.44, 23.15], [1.95, 2.08, 25.07], [1.9, 0.33, 25.1], [0.0, 2.47, 25.14], [0.01, 3.96, 7.53], [1.95, 6.71, 7.51], [1.95, 6.35, 9.36], [1.94, 4.57, 9.38], [7.79, 6.71, 9.39], [0.01, 4.12, 11.39], [1.94, 6.69, 11.37], [1.95, 6.36, 13.3], [1.95, 4.58, 13.3], [0.0, 6.68, 13.3], [0.0, 4.15, 15.25], [1.95, 6.68, 15.25], [1.95, 6.36, 17.2], [1.95, 4.58, 17.2], [0.0, 6.68, 17.2], [0.0, 4.15, 19.14], [1.95, 6.68, 19.14], [1.95, 6.3, 21.03], [1.95, 4.55, 21.08], [0.0, 6.68, 21.07], [7.79, 4.16, 23.48], [1.97, 6.72, 22.94], [1.96, 6.5, 24.73], [1.99, 4.72, 24.98], [0.0, 6.63, 24.88], [3.9, 8.09, 7.53], [5.84, 2.58, 7.51], [5.85, 2.21, 9.36], [5.84, 0.44, 9.38], [3.89, 2.58, 9.39], [3.9, 8.25, 11.39], [5.84, 2.56, 11.37], [5.84, 2.23, 13.3], [5.84, 0.44, 13.3], [3.9, 2.54, 13.3], [3.9, 0.02, 15.25], [5.84, 2.54, 15.25], [5.84, 2.23, 17.2], [5.84, 0.44, 17.2], [3.9, 2.54, 17.2], [3.9, 0.02, 19.14], [5.84, 2.54, 19.14], [5.85, 2.3, 21.12], [5.84, 0.5, 21.11], [3.9, 2.53, 21.13], [3.89, 0.17, 22.9], [5.86, 2.44, 23.15], [5.83, 2.08, 25.07], [5.89, 0.33, 25.1], [3.9, 2.43, 25.07], [3.9, 3.96, 7.53], [5.84, 6.71, 7.51], [5.85, 6.35, 9.36], [5.84, 4.57, 9.38], [3.89, 6.71, 9.39], [3.9, 4.12, 11.39], [5.84, 6.69, 11.37], [5.84, 6.36, 13.3], [5.84, 4.58, 13.3], [3.9, 6.68, 13.3], [3.9, 4.15, 15.25], [5.84, 6.68, 15.25], [5.84, 6.36, 17.2], [5.84, 4.58, 17.2], [3.9, 6.68, 17.2], [3.9, 4.15, 19.14], [5.84, 6.68, 19.14], [5.84, 6.3, 21.03], [5.84, 4.55, 21.08], [3.9, 6.69, 21.05], [3.89, 4.11, 23.37], [5.82, 6.72, 22.94], [5.82, 6.5, 24.73], [5.8, 4.72, 24.98], [3.9, 6.71, 24.94], [0.0, 3.73, 48.43], [3.9, 1.04, 48.37], [2.01, 6.44, 47.53], [5.79, 6.45, 47.52], [3.9, 5.06, 47.1], [-0.0, 0.9, 46.15], [1.89, 2.28, 45.66], [5.9, 2.28, 45.66], [0.01, 5.39, 44.74], [3.9, 7.64, 44.57], [3.9, 3.54, 42.78], [0.0, 1.25, 42.57], [5.93, 6.4, 41.76], [1.87, 6.41, 41.76], [0.01, 5.02, 41.23], [3.9, 0.89, 40.33], [5.77, 2.28, 39.81], [2.04, 2.26, 39.8], [3.9, 5.38, 38.99], [0.01, 7.67, 38.77], [0.01, 3.54, 36.99], [3.9, 1.25, 36.78], [2.04, 6.4, 35.97], [5.76, 6.41, 35.97], [3.9, 5.02, 35.44], [0.01, 0.89, 34.54], [1.87, 2.28, 34.02], [5.93, 2.26, 34.01], [0.01, 5.38, 33.2], [3.9, 7.67, 32.98], [3.91, 3.46, 31.12], [0.01, 1.34, 30.93], [5.9, 6.39, 30.3], [1.9, 6.39, 30.3], [7.79, 5.08, 29.69], [3.9, 1.08, 28.39], [5.82, 2.38, 27.84], [1.98, 2.38, 27.84], [3.9, 5.23, 27.49], [0.0, 7.81, 27.51]], "largest_force_eV_per_A": 0.048}, "run_times": ["structure search with the learned potential PET-MAD and D3 (140 atoms): 466 s on 16 vCPUs (AMD EPYC).", "r²SCAN+rVV10 potentials and edges of a bulk crystal in our DFT code, 2 runs (5 to 10 atoms): 4 to 11 s each on 16 vCPUs (AMD EPYC, Intel Xeon).", "HSE06 band edges of a bulk crystal in our DFT code, 2 runs (5 to 10 atoms): 10 to 37 s each on 16 vCPUs (AMD EPYC, Intel Xeon).", "r²SCAN+rVV10 relaxation of a slab in our DFT code, 5 runs (40 to 140 atoms): 46 to 243 s each on 16 vCPUs (AMD EPYC, Intel Xeon).", "r²SCAN+rVV10 single point of a slab in our DFT code, 5 runs (40 to 140 atoms): 34 to 270 s each on 16 vCPUs (AMD EPYC, Intel Xeon)."]}